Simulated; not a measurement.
{"reaction": "Si(CH3)2(N(CH3)2)2 + SiH(NH2)3 → SiH(CH3)2(N(CH3)2) + Si(NH2)3(N(CH3)2)", "site": "SiH(NH2)3 stands for a hydride on nitride. The surface is silicon nitride.", "what": "Exchange. It breaks Si–N and Si–H, and makes Si–H and Si–N.", "about": "In area-selective deposition, unwanted growth often starts at a few sites or flaws of the surface that should stay bare. This is one first reaction at such a site, of a precursor, a fragment of one, an inhibitor, a co-reactant or a by-product. The second reactant is a small molecule that stands for one site of a surface, and its other groups only cap the bonds that would go on into the solid. It's free in the gas, so it lacks the solid's stiffness, crowding and neighbouring sites, and a cap that bends round and binds can set a value or a trend. Each molecule is taken as a monomer, though some dimerise, as many of Al's do. The entropies and rates are those of two free molecules, so they don't give a chance of sticking to a surface. The reaction was listed by rule, so the same pair may react faster in another way, and its molecules may never have been made. A complex may be held by a cap, and needn't be the lowest. Formulas show which atoms were joined at the start, and no multiple bonds.", "method": {"program": "PySCF 2.15.1, in Gaussian basis sets with density fitting. Elements beyond Kr have scalar-relativistic core potentials, and lighter ones no relativity.", "search": "The learned potential OrbMol-v2 searched each molecule's shapes, conformers and spins. It sought the path from random guesses with the bonds half made, and by drawing the free molecules together, and followed each saddle down on both sides. Isomers of one complex are taken to interconvert freely.", "structures": "The lowest few forms of each molecule and the lowest path's saddles were relaxed in ωB97X-D3(BJ), in def2-TZVP with def2-SVP on C and H. So were that path's intermediates, and the reactants' complex and the deepest one where the potential binds them by over 34 kJ/mol, in one whole spin. That functional also gave the harmonic vibrations (by finite differences), the dipoles, the Mayer bond orders and the Hirshfeld charges, whose free atoms are spherical, spin-restricted Hartree–Fock ones.", "energies": "Single points on those structures in def2-TZVPD, with no counterpoise correction. ωB97M-V is the main method, and each molecule has the spin that is lowest in it. Open shells are unrestricted, and so is a singlet saddle, pair's complex or molecule with a partly filled d shell, where ωB97X-D3(BJ) finds that lower. Those states were tested for stability only in that functional, from which the others start. The d⁰ molecules of Cr, Ru and Os were tested too, unless a doubt says otherwise, but are taken as open shells only where all four functionals prefer that by 8 kJ/mol or more, since exact exchange favours it. Other singlet molecules are restricted and untested. r²SCAN has no exact exchange, and usually puts barriers too low. Spin–orbit coupling is left out, but for the levels of free O, OH and halogen atoms, which are from separate first-order PBE0 runs in our DFT code.", "thermal_terms": "Ideal gases at 1 bar, of rigid rotors with unscaled harmonic vibrations, each in one conformer. The entropy of modes under about 100 cm⁻¹ is damped by Grimme's formula. All the methods share these terms.", "rates": "Transition-state theory from the free reactants over each saddle, with Eckart's tunnelling. That is in series with their meeting, as hard spheres 5 Å across, and with the products' parting, by detailed balance with such a meeting (or for a single product, with its falling apart at kT/h). They're forward rates, in the limit of high pressure, with any complex in a steady state. An error of 10 kJ/mol changes one eightfold at 300 °C. The shared entropies' error can be tenfold too, and isn't in the spread."}, "known_errors": ["Against measurements on small molecules, ωB97M-V missed three of our five marks. Its reaction enthalpies are off by 7 kJ/mol on average (8%) in 27 cases with no transition metal, which passed, and by 20 (24%) in 14 with one, which missed. Its 16 rates of abstraction are off threefold on average, which passed. Its 12 other rates are off twentyfold, and their changes between like cases by 106%, which missed. The worst are its only two of transition metals: Ti(NMe2)4 with NH3 is ten million times too slow, for no known reason, and Fe(CO)4 with H2, which changes spin, 20,000 times too fast. Its 20 activation energies are off by 7 kJ/mol (42%), which missed. In that order CCSD(T), which lacks that Ti case, is off by 6%, 16%, elevenfold, eightfold and 21%. Four more cases have no calculated rate. Nearly all the rates are of silanes and germanes, and none is of Mo, W, Ru, Rh or Ir, nor of an exchange between centres, a silylation, an addition to an oxo or a transfer of O.", "In 47 random cases with a rate, most of them small, a separate search from other random starts gave one over ten times higher in 1 (2%), by 300,000 times, and over ten times lower in 2.", "DFT refines only the potential's lowest saddle for a stage, unless that fails. ", "No site's model was checked against a measurement on a surface. So a small difference between two sites may be chance."], "molecules": {"Si(CH3)2(N(CH3)2)2": {"spin": "singlet", "reacting_bonds": ["Si–N 1.73 Å, order 1.09"], "charges_e": ["Si +0.43"], "dipole_D": 0.1, "symmetry_number": 2}, "SiH(NH2)3": {"spin": "singlet", "reacting_bonds": ["Si–H 1.49 Å, order 0.95"], "charges_e": ["Si +0.42"], "dipole_D": 1.11, "symmetry_number": 1}, "SiH(CH3)2(N(CH3)2)": {"spin": "singlet", "reacting_bonds": ["Si–H 1.49 Å, order 0.94"], "charges_e": ["Si +0.39"], "dipole_D": 0.85, "symmetry_number": 1}, "Si(NH2)3(N(CH3)2)": {"spin": "singlet", "reacting_bonds": ["Si–N 1.72 Å, order 1.11"], "charges_e": ["Si +0.47"], "dipole_D": 0.53, "symmetry_number": 1}}, "reaction_enthalpy_at_298_K_kJ_mol": {"ωB97M-V": -0.7, "PW6B95-D3(BJ)": -0.7, "PBE0-D3(BJ)": -1.2, "r²SCAN-D4": -1.6, "range": "0.9 kJ/mol, of values near zero", "signs": "too near zero to tell"}, "of_which_zero_point_kJ_mol": 1.3, "reaction_entropy_at_298_K_J_mol_K": 4.9, "ωB97M-V_reaction_free_energy_at_1_bar_kJ_mol": {"100 °C": -2.6, "200 °C": -3.3, "300 °C": -4.0, "400 °C": -4.7}, "paths": [{"whole_spin": "singlet", "tries": 248, "path": "The lowest found. A lower one may exist.", "stages": [{"saddle_between": "the reactants' complex and the products' complex, by descents on the potential, whose saddle is like this one", "imaginary_mode_cm-1": "105i", "enthalpy_over_the_free_reactants_at_298_K_kJ_mol": {"ωB97M-V": 87.0, "PW6B95-D3(BJ)": 83.7, "PBE0-D3(BJ)": 83.3, "r²SCAN-D4": 85.9, "range": "3.7 kJ/mol, 4% of their mean size", "signs": "agree"}, "of_which_zero_point_kJ_mol": 13.3, "entropy_at_298_K_J_mol_K": -219.9, "parting": ["Si–N 2.14 Å, order 0.47", "Si–H 1.97 Å, order 0.17"], "forming": ["Si–H 1.55 Å, order 0.68", "Si–N 1.82 Å, order 0.80"], "charge_on_the_first_reactants_atoms_e": -0.03, "structure_Å": "C 0.00 0.00 0.00; H 0.63 0.25 -0.86; H -0.54 -0.94 -0.24; H 0.68 -0.23 0.85; N -0.89 1.09 0.35; C -1.56 0.82 1.60; H -2.20 1.66 1.89; H -0.84 0.63 2.42; H -2.21 -0.08 1.54; Si -1.52 2.33 -0.75; C -3.24 2.00 -1.46; H -3.68 2.88 -1.95; H -3.94 1.70 -0.66; H -3.21 1.19 -2.20; C -0.41 1.95 -2.26; H -0.69 2.60 -3.10; H 0.67 2.05 -2.09; H -0.61 0.92 -2.58; N -1.14 4.41 -1.07; C -1.83 5.03 -2.21; H -2.91 4.94 -2.08; H -1.57 6.10 -2.29; H -1.53 4.53 -3.15; C 0.31 4.68 -1.16; H 0.85 4.11 -0.40; H 0.51 5.75 -1.02; H 0.68 4.39 -2.16; N -1.63 6.72 0.57; H -2.23 7.31 0.02; H -0.73 7.15 0.73; Si -1.81 4.99 0.53; H -2.03 3.03 0.54; N -3.52 4.87 0.49; H -4.05 5.61 0.91; H -3.99 3.98 0.54; N -0.72 4.54 1.78; H -0.53 5.20 2.52; H -0.59 3.58 2.05"}]}], "rates": {"°C": [100, 200, 300, 400], "log10_rate_constant_cm3_per_molecule_and_s": {"ωB97M-V": [-30.1, -27.4, -25.5, -24.2], "PW6B95-D3(BJ)": [-29.6, -27.0, -25.2, -24.0], "PBE0-D3(BJ)": [-29.6, -26.9, -25.2, -23.9], "r²SCAN-D4": [-29.9, -27.2, -25.4, -24.1], "range": [0.5, 0.5, 0.3, 0.3]}, "ωB97M-V_log10_chance_per_collision": [-20.6, -17.9, -16.1, -14.8], "ωB97M-V_limited_at_300_°C_by": "a saddle", "ωB97M-V_tunnelling_factor_at_the_highest_saddle": [1.0, 1.0, 1.0, 1.0]}, "run_times": ["search over shapes, conformers and spins, with the learned potential OrbMol-v2 (27 atoms): 131 s on 16 vCPUs (AMD EPYC).", "ωB97X-D3(BJ) relaxations and vibrations, and single points in four functionals, in PySCF, 4 runs (11 to 27 atoms): 147 to 2,065 s each on 8 vCPUs (AMD EPYC).", "search over shapes, conformers and spins, with the learned potential OrbMol-v2, 3 runs (11 to 19 atoms): 30 to 67 s each on 4 vCPUs (AMD EPYC).", "search for a reaction's path, with the learned potential OrbMol-v2, 2 runs (38 atoms): 3,270 to 4,659 s each on 16 vCPUs (AMD EPYC).", "ωB97X-D3(BJ) saddle search and vibrations, and single points in four functionals, in PySCF (38 atoms): 3,659 s on 32 vCPUs (Intel Xeon)."]}